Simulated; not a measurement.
{"material": "Fm-3m LaN(100) on P3₁21 Te(10-10)", "family": "junctions of semiconductors and insulators", "design": {"substrate": "Te", "film": "LaN", "fit": 1}, "method": "One abrupt interface between two stoichiometric slabs in vacuum, at 0 K, with the film strained to the substrate. Each crystal was relaxed beforehand in r²SCAN+rVV10 in VASP. The learned potential PET-MAD ranked its faces and endings, and with D3 chose the arrangement, and but for a ferromagnet set the film's thinning and inner displacements and each slab's far face, which DFT holds as they are. r²SCAN+rVV10 in our DFT code (PAW, 480 eV, dipole correction) relaxed up to 6 Å on each side of the interface, and the same atoms of each slab alone, for up to three pairs of endings. The values are those of the pair with the highest work of separation less what its two cuts cost in the potential. Band edges are those of the unstrained bulk crystals in HSE06, plus any spin–orbit shift from r²SCAN in VASP, lined up by the atoms' potentials in each slab's middle, and followed to the interface along any field there.", "check_against_measurements": {"summary": "The valence offsets were compared with published measurements on 103 pairs, whatever face was measured, and the conduction offsets on 40, many of them derived from measured gaps. They were 0.91 and 0.93 eV off (root mean square). Half of the valence offsets were within 0.38 eV, but 19 missed by over 1 eV, and the worst by 3.9 eV. Sorted afterwards, those with a face that is said to be made neutral by a partly filled plane, or with a warning of a field, did no better than predicting no change, and those with a gap of over 6 eV were about 1.2 eV off. The work and the dipole are unchecked. About a fifth of the library was added after this comparison: most of its magnets, ordered alloys and semimetals, every crystal of over 24 atoms, and those with Pr, Nd or a noble gas.", "properties": {"valence offset": {"bar": "missed, with a mean error in a change of 0.92 eV, against a bar of 0.35 and 1.76 for predicting no change", "least_change_taken_as_resolved": "0.95 eV"}, "conduction offset": {"bar": "missed, with a mean error in a change of 0.70 eV, against a bar of 0.35 and 1.42 for predicting no change", "least_change_taken_as_resolved": "0.95 eV"}}}, "warnings": ["Nothing tests whether the two crystals would react, or whether this interface could be grown. Other faces, endings or oxygen contents can give very different values."], "caution": "Some of these results are doubtful; see the notes after them.", "substrate": {"formula": "Te", "space_group": "P3_121", "lattice_lengths_A": [4.467, 4.467, 5.95], "face": "(10-10)", "cells_in_the_ending": 1, "outer_planes_before_relaxing": "Te, Te at 1.0 Å, Te at 2.1 Å", "hse06_gap_eV": 0.41, "spin_orbit_coupling_included": true, "bare_ionisation_energy_eV": 4.7, "bare_electron_affinity_eV": 4.29}, "film": {"formula": "LaN", "space_group": "Fm-3m", "lattice_lengths_A": [5.29, 5.29, 5.29], "face": "(100)", "cells_in_the_ending": 1, "outer_planes_before_relaxing": "LaN, LaN at 2.6 Å", "hse06_gap_eV": 0.64, "spin_orbit_coupling_included": true, "bare_ionisation_energy_eV": 3.1, "bare_electron_affinity_eV": 2.46}, "fit": "8 cells of LaN(100) on 4 of Te(10-10), with [01-1] along [1-21-3], in 106.3 Å² and 216 atoms; the film is strained by −0.1% and −5.0% in the plane and +2.0% along its normal", "values": {"valence_offset_eV": -0.62, "conduction_offset_eV": -0.39, "work_of_separation_J_per_m2": 0.91, "shortest_distance_across_A": 2.14, "interface_dipole_eV": -2.22, "alignment": "staggered (type II), with the lower conduction edge in LaN and the higher valence edge in Te"}, "standard_errors": {"valence_offset_eV": 0.2, "conduction_offset_eV": 0.2}, "definitions": {"valence_offset_eV": "The film's valence edge less the substrate's.", "conduction_offset_eV": "The film's conduction edge less the substrate's.", "work_of_separation_J_per_m2": "The energy to part the interface into two relaxed slabs, with the film still strained.", "shortest_distance_across_A": "The shortest distance between an atom of the substrate and one of the film.", "interface_dipole_eV": "How far joining raises the film's levels against the substrate's, from where a common vacuum level puts them.", "standard_errors": "Rough allowances for tied endings, a field in a slab or charge in r²SCAN's bands. They aren't statistical, and leave out the method's own error."}, "search": ["the learned potential PET-MAD, with D3's dispersion, relaxed 32 placings, and has a work of separation of 1.06 J/m² for this one", "Te ends, before relaxing and in one cell of its face, in Te, Te at 1.0 Å, Te at 2.1 Å", "LaN ends, before relaxing and in one cell of its face, in LaN, LaN at 2.6 Å"], "other_endings": [], "bonding": "shortest distance across 2.14 Å (N–Te, the film's atom first); contacts within 1.17 times their covalent radii and 0.7 Å of both atoms' shortest: N–Te 2.8 per nm² at 2.14–2.25 Å, La–Te 5.6 per nm² at 3.43–3.89 Å", "structure": {"cell_A": [[4.467, 5.95, 0.0], [-13.4, 5.95, 0.0], [0.0, 0.0, 60.48]], "symbols": "Te Te Te Te Te Te Te Te Te Te Te Te Te Te Te Te Te Te Te Te Te Te Te Te Te Te Te Te Te Te Te Te Te Te Te Te Te Te Te Te Te Te Te Te Te Te Te Te Te Te Te Te Te Te Te Te Te Te Te Te Te Te Te Te Te Te Te Te Te Te Te Te La N La N La N La N La N La N La N La N La N La N La N La N La N La N La N La N La N La N La N La N La N La N La N La N La N La N La N La N La N La N La N La N La N La N La N La N La N La N La N La N La N La N La N La N La N La N La N La N La N La N La N La N La N La N La N La N La N La N La N La N La N La N La N La N La N La N La N La N La N La N La N La N", "substrate_atoms": 72, "positions_from_the_learned_potential_A": [[-6.18, 5.84, 7.51], [-7.86, 7.85, 8.42], [-6.12, 9.83, 9.53], [-8.36, 5.94, 11.43], [-5.65, 7.93, 12.44], [-8.34, 9.92, 13.47], [-6.11, 5.95, 15.28], [-7.88, 7.93, 16.31], [-6.11, 9.92, 17.33], [-8.34, 5.95, 19.15], [-5.65, 7.93, 20.18], [-8.34, 9.92, 21.2], [-6.11, 5.95, 23.02], [-7.88, 7.93, 24.04], [-6.09, 9.89, 25.07], [-8.46, 5.87, 26.87], [-5.43, 7.57, 29.74], [-8.42, 10.27, 29.56], [-1.72, 5.84, 7.51], [-3.4, 7.85, 8.42], [-6.12, 3.88, 9.53], [-3.89, 5.94, 11.43], [-1.18, 7.93, 12.44], [-8.34, 3.97, 13.47], [-1.64, 5.95, 15.28], [-3.42, 7.93, 16.31], [-6.11, 3.97, 17.33], [-3.87, 5.95, 19.15], [-1.18, 7.93, 20.18], [-8.34, 3.97, 21.2], [-1.64, 5.95, 23.02], [-3.42, 7.93, 24.04], [-6.14, 4.02, 25.11], [-3.95, 6.04, 26.92], [-1.74, 7.61, 27.95], [-7.88, 4.79, 29.62], [-10.65, 5.84, 7.51], [1.07, 1.9, 8.42], [2.82, 3.88, 9.53], [-12.83, 5.94, 11.43], [-10.12, 7.93, 12.44], [0.59, 3.97, 13.47], [-10.57, 5.95, 15.28], [1.05, 1.98, 16.31], [2.83, 3.97, 17.33], [-12.81, 5.95, 19.15], [-10.12, 7.93, 20.18], [0.59, 3.97, 21.2], [-10.57, 5.95, 23.02], [1.05, 1.98, 24.04], [2.79, 4.02, 25.15], [-12.85, 5.98, 27.09], [-10.5, 7.5, 27.82], [0.35, 4.05, 28.95], [2.75, 5.84, 7.51], [-3.4, 1.9, 8.42], [-1.65, 3.88, 9.53], [0.57, 5.94, 11.43], [-1.18, 1.98, 12.44], [-3.87, 3.97, 13.47], [2.83, 5.95, 15.28], [-3.42, 1.98, 16.31], [-1.64, 3.97, 17.33], [0.59, 5.95, 19.15], [-1.18, 1.98, 20.18], [-3.87, 3.97, 21.2], [2.83, 5.95, 23.02], [-3.42, 1.98, 24.04], [-1.56, 3.91, 24.97], [0.45, 5.99, 26.89], [-1.55, 2.02, 28.09], [-4.02, 3.85, 28.69], [-0.24, 5.84, 52.97], [-4.99, 2.49, 52.86], [-4.99, 2.49, 50.38], [-0.24, 5.84, 50.47], [-0.24, 5.84, 47.76], [-4.99, 2.49, 47.76], [-4.99, 2.49, 45.06], [-0.24, 5.84, 45.06], [-0.24, 5.84, 42.36], [-4.99, 2.49, 42.36], [-4.99, 2.49, 39.66], [-0.24, 5.84, 39.66], [-0.24, 5.84, 36.97], [-4.99, 2.49, 36.97], [-4.97, 2.49, 34.35], [-0.24, 5.85, 34.32], [-0.23, 5.9, 31.68], [-4.95, 2.47, 31.91], [-2.47, 2.86, 52.97], [-2.75, 5.47, 52.86], [-2.75, 5.47, 50.38], [-2.48, 2.87, 50.47], [-2.48, 2.86, 47.76], [-2.76, 5.47, 47.76], [-2.76, 5.47, 45.06], [-2.48, 2.86, 45.06], [-2.48, 2.86, 42.36], [-2.76, 5.47, 42.36], [-2.76, 5.47, 39.66], [-2.48, 2.86, 39.66], [-2.48, 2.86, 36.97], [-2.76, 5.47, 36.97], [-2.75, 5.46, 34.35], [-2.48, 2.88, 34.35], [-2.44, 2.9, 31.6], [-2.7, 5.47, 31.93], [-3.03, 8.07, 52.97], [-7.78, 4.72, 52.86], [-7.78, 4.72, 50.38], [-3.03, 8.07, 50.47], [-3.03, 8.07, 47.76], [-7.78, 4.72, 47.76], [-7.78, 4.72, 45.06], [-3.03, 8.07, 45.06], [-3.03, 8.07, 42.36], [-7.78, 4.72, 42.36], [-7.78, 4.72, 39.66], [-3.03, 8.07, 39.66], [-3.03, 8.07, 36.97], [-7.78, 4.72, 36.97], [-7.78, 4.7, 34.32], [-3.04, 8.08, 34.32], [-2.91, 8.02, 31.64], [-7.74, 4.63, 31.93], [-5.27, 5.09, 52.97], [-5.54, 7.7, 52.86], [-5.55, 7.7, 50.38], [-5.27, 5.1, 50.47], [-5.27, 5.09, 47.76], [-5.55, 7.7, 47.76], [-5.55, 7.7, 45.06], [-5.27, 5.09, 45.06], [-5.27, 5.09, 42.36], [-5.55, 7.7, 42.36], [-5.55, 7.7, 39.66], [-5.27, 5.09, 39.66], [-5.27, 5.09, 36.97], [-5.55, 7.7, 36.97], [-5.55, 7.69, 34.31], [-5.27, 5.11, 34.32], [-5.18, 5.01, 31.67], [-5.57, 7.73, 31.87], [-5.82, 10.3, 52.97], [-10.57, 6.95, 52.86], [-10.57, 6.95, 50.38], [-5.83, 10.31, 50.47], [-5.83, 10.3, 47.76], [-10.57, 6.95, 47.76], [-10.57, 6.95, 45.06], [-5.83, 10.3, 45.06], [-5.83, 10.3, 42.36], [-10.57, 6.95, 42.36], [-10.57, 6.95, 39.66], [-5.83, 10.3, 39.66], [-5.83, 10.3, 36.97], [-10.57, 6.95, 36.97], [-10.58, 6.96, 34.35], [-5.84, 10.3, 34.3], [-5.89, 10.37, 31.68], [-10.59, 6.94, 31.92], [-8.06, 7.33, 52.97], [-8.34, 9.93, 52.86], [-8.34, 9.93, 50.38], [-8.06, 7.33, 50.47], [-8.06, 7.33, 47.76], [-8.34, 9.93, 47.76], [-8.34, 9.93, 45.06], [-8.06, 7.33, 45.06], [-8.06, 7.33, 42.36], [-8.34, 9.93, 42.36], [-8.34, 9.93, 39.66], [-8.06, 7.33, 39.66], [-8.06, 7.33, 36.97], [-8.34, 9.93, 36.97], [-8.35, 9.92, 34.33], [-8.06, 7.32, 34.29], [-8.18, 7.34, 31.65], [-8.37, 9.8, 31.93], [0.32, 0.63, 52.97], [0.04, 3.23, 52.86], [0.04, 3.23, 50.38], [0.32, 0.64, 50.47], [0.32, 0.63, 47.76], [0.04, 3.24, 47.76], [0.04, 3.24, 45.06], [0.32, 0.63, 45.06], [0.32, 0.63, 42.36], [0.04, 3.24, 42.36], [0.04, 3.24, 39.66], [0.32, 0.63, 39.66], [0.32, 0.63, 36.97], [0.04, 3.24, 36.97], [0.03, 3.26, 34.35], [0.32, 0.63, 34.3], [0.28, 0.74, 31.7], [0.02, 3.17, 31.94], [2.55, 3.61, 52.97], [2.27, 6.21, 52.86], [2.27, 6.21, 50.38], [2.55, 3.61, 50.47], [2.55, 3.61, 47.76], [2.27, 6.21, 47.76], [2.27, 6.21, 45.06], [2.55, 3.61, 45.06], [2.55, 3.61, 42.36], [2.27, 6.21, 42.36], [2.27, 6.21, 39.66], [2.55, 3.61, 39.66], [2.55, 3.61, 36.97], [2.27, 6.21, 36.97], [2.27, 6.22, 34.34], [2.54, 3.63, 34.32], [2.49, 3.66, 31.66], [2.25, 6.2, 31.92]], "relaxed_positions_A": [[-6.18, 5.84, 7.51], [-7.86, 7.85, 8.42], [-6.12, 9.83, 9.53], [-8.36, 5.94, 11.43], [-5.65, 7.93, 12.44], [-8.34, 9.92, 13.47], [-6.11, 5.95, 15.28], [-7.88, 7.93, 16.31], [-6.11, 9.92, 17.33], [-8.34, 5.95, 19.15], [-5.65, 7.93, 20.18], [-8.34, 9.92, 21.2], [-6.11, 5.95, 23.02], [-7.88, 7.93, 24.04], [-6.09, 9.94, 25.08], [-8.52, 5.86, 26.86], [-5.44, 7.55, 29.75], [-8.49, 10.1, 29.67], [-1.72, 5.84, 7.51], [-3.4, 7.85, 8.42], [-6.12, 3.88, 9.53], [-3.89, 5.94, 11.43], [-1.18, 7.93, 12.44], [-8.34, 3.97, 13.47], [-1.64, 5.95, 15.28], [-3.42, 7.93, 16.31], [-6.11, 3.97, 17.33], [-3.87, 5.95, 19.15], [-1.18, 7.93, 20.18], [-8.34, 3.97, 21.2], [-1.64, 5.95, 23.02], [-3.42, 7.93, 24.04], [-6.1, 4.0, 25.05], [-3.93, 6.03, 26.9], [-1.68, 7.61, 27.87], [-7.89, 4.7, 29.67], [-10.65, 5.84, 7.51], [1.07, 1.9, 8.42], [2.82, 3.88, 9.53], [-12.83, 5.94, 11.43], [-10.12, 7.93, 12.44], [0.59, 3.97, 13.47], [-10.57, 5.95, 15.28], [1.05, 1.98, 16.31], [2.83, 3.97, 17.33], [-12.81, 5.95, 19.15], [-10.12, 7.93, 20.18], [0.59, 3.97, 21.2], [-10.57, 5.95, 23.02], [1.05, 1.98, 24.04], [2.83, 3.99, 25.1], [-12.88, 5.82, 26.94], [-10.6, 7.38, 27.77], [0.28, 3.98, 28.88], [2.75, 5.84, 7.51], [-3.4, 1.9, 8.42], [-1.65, 3.88, 9.53], [0.57, 5.94, 11.43], [-1.18, 1.98, 12.44], [-3.87, 3.97, 13.47], [2.83, 5.95, 15.28], [-3.42, 1.98, 16.31], [-1.64, 3.97, 17.33], [0.59, 5.95, 19.15], [-1.18, 1.98, 20.18], [-3.87, 3.97, 21.2], [2.83, 5.95, 23.02], [-3.42, 1.98, 24.04], [-1.58, 3.94, 24.97], [0.48, 5.94, 26.85], [-1.47, 1.86, 27.95], [-4.04, 3.86, 28.62], [-0.26, 5.84, 53.09], [-5.0, 2.5, 52.98], [-5.01, 2.5, 50.51], [-0.26, 5.85, 50.59], [-0.26, 5.84, 47.88], [-5.01, 2.5, 47.88], [-5.01, 2.5, 45.18], [-0.26, 5.84, 45.18], [-0.26, 5.84, 42.48], [-5.01, 2.5, 42.48], [-5.01, 2.5, 39.78], [-0.26, 5.84, 39.78], [-0.26, 5.84, 37.09], [-5.01, 2.5, 37.09], [-4.97, 2.52, 34.39], [-0.25, 5.86, 34.42], [-0.2, 5.99, 31.62], [-4.94, 2.44, 31.94], [-2.49, 2.87, 53.09], [-2.77, 5.47, 52.98], [-2.77, 5.47, 50.51], [-2.49, 2.87, 50.59], [-2.49, 2.87, 47.88], [-2.77, 5.47, 47.88], [-2.77, 5.47, 45.18], [-2.49, 2.87, 45.18], [-2.49, 2.87, 42.48], [-2.77, 5.47, 42.48], [-2.77, 5.47, 39.78], [-2.49, 2.87, 39.78], [-2.49, 2.87, 37.09], [-2.77, 5.47, 37.09], [-2.75, 5.48, 34.39], [-2.48, 2.89, 34.51], [-2.41, 3.0, 31.52], [-2.71, 5.4, 31.97], [-3.05, 8.08, 53.09], [-7.8, 4.73, 52.98], [-7.8, 4.73, 50.51], [-3.05, 8.08, 50.59], [-3.05, 8.08, 47.88], [-7.8, 4.73, 47.88], [-7.8, 4.73, 45.18], [-3.05, 8.08, 45.18], [-3.05, 8.08, 42.48], [-7.8, 4.73, 42.48], [-7.8, 4.73, 39.78], [-3.05, 8.08, 39.78], [-3.05, 8.08, 37.09], [-7.8, 4.73, 37.09], [-7.8, 4.72, 34.35], [-3.05, 8.08, 34.34], [-2.94, 8.01, 31.66], [-7.74, 4.62, 31.92], [-5.28, 5.1, 53.09], [-5.56, 7.7, 52.98], [-5.56, 7.7, 50.51], [-5.29, 5.11, 50.59], [-5.29, 5.1, 47.88], [-5.56, 7.7, 47.88], [-5.56, 7.7, 45.18], [-5.29, 5.1, 45.18], [-5.29, 5.1, 42.48], [-5.56, 7.7, 42.48], [-5.56, 7.7, 39.78], [-5.29, 5.1, 39.78], [-5.29, 5.1, 37.09], [-5.56, 7.7, 37.09], [-5.57, 7.69, 34.33], [-5.29, 5.1, 34.42], [-5.19, 5.02, 31.63], [-5.59, 7.66, 31.88], [-5.84, 10.31, 53.09], [-10.59, 6.96, 52.98], [-10.59, 6.96, 50.51], [-5.84, 10.31, 50.59], [-5.84, 10.31, 47.88], [-10.59, 6.96, 47.88], [-10.59, 6.96, 45.18], [-5.84, 10.31, 45.18], [-5.84, 10.31, 42.48], [-10.59, 6.96, 42.48], [-10.59, 6.96, 39.78], [-5.84, 10.31, 39.78], [-5.84, 10.31, 37.09], [-10.59, 6.96, 37.09], [-10.62, 6.97, 34.38], [-5.85, 10.27, 34.38], [-5.9, 10.35, 31.67], [-10.61, 6.82, 31.97], [-8.07, 7.33, 53.09], [-8.35, 9.93, 52.98], [-8.36, 9.93, 50.51], [-8.08, 7.34, 50.59], [-8.08, 7.33, 47.88], [-8.36, 9.94, 47.88], [-8.36, 9.94, 45.18], [-8.08, 7.33, 45.18], [-8.08, 7.33, 42.48], [-8.36, 9.94, 42.48], [-8.36, 9.94, 39.78], [-8.08, 7.33, 39.78], [-8.08, 7.33, 37.09], [-8.36, 9.94, 37.09], [-8.38, 9.94, 34.35], [-8.08, 7.32, 34.35], [-8.22, 7.3, 31.62], [-8.42, 9.8, 31.89], [0.3, 0.64, 53.09], [0.02, 3.24, 52.98], [0.02, 3.24, 50.51], [0.3, 0.64, 50.59], [0.3, 0.64, 47.88], [0.02, 3.24, 47.88], [0.02, 3.24, 45.18], [0.3, 0.64, 45.18], [0.3, 0.64, 42.48], [0.02, 3.24, 42.48], [0.02, 3.24, 39.78], [0.3, 0.64, 39.78], [0.3, 0.64, 37.09], [0.02, 3.24, 37.09], [0.0, 3.28, 34.38], [0.29, 0.61, 34.4], [0.26, 0.72, 31.65], [-0.01, 3.1, 31.95], [2.53, 3.61, 53.09], [2.25, 6.21, 52.98], [2.25, 6.21, 50.51], [2.53, 3.62, 50.59], [2.53, 3.61, 47.88], [2.25, 6.22, 47.88], [2.25, 6.22, 45.18], [2.53, 3.61, 45.18], [2.53, 3.61, 42.48], [2.25, 6.22, 42.48], [2.25, 6.22, 39.78], [2.53, 3.61, 39.78], [2.53, 3.61, 37.09], [2.25, 6.22, 37.09], [2.25, 6.26, 34.37], [2.53, 3.62, 34.4], [2.41, 3.68, 31.66], [2.22, 6.1, 31.95]], "largest_force_eV_per_A": 0.077}, "notes_on_the_results": {"known_limit": "The crystals have begun to react or mix, which the values include, where atoms have lost at least half of their shortest bonds to their own crystal and are bonded to the other: 2 Te of Te (from Te to N). Our DFT code often warns that a k-mesh, which is shifted off Γ, lacks the crystal's symmetry. For 107 bulk crystals with that warning, the HSE06 gaps were within 0.1 eV of VASP's. Its effect on the slabs is untested.", "warnings": ["Alone, the slab of LaN has states deep in its gap, as a face that isn't fully reconstructed does. Its bare levels, the dipole and the work may therefore be far from a real surface's.", "In r²SCAN's narrower gaps the two crystals' bands overlap, so charge that passes between them may make the offsets too small.", "The interface has rearranged, moving an atom of Te in Te by 1.9 Å. The work includes that, and another search could end elsewhere."]}, "run_times": ["structure search with the learned potential PET-MAD and D3 (216 atoms): 367 s on 16 vCPUs (AMD EPYC).", "r²SCAN+rVV10 potentials and edges of a bulk crystal in our DFT code, 2 runs (2 to 3 atoms): 3 to 4 s each on 16 vCPUs (AMD EPYC).", "HSE06 band edges of a bulk crystal in our DFT code, 2 runs (2 to 3 atoms): 4 to 7 s each on 16 vCPUs (AMD EPYC).", "r²SCAN+rVV10 relaxation of a slab in our DFT code, 3 runs (72 to 216 atoms): 93 to 1,073 s each on 16 vCPUs (AMD EPYC).", "r²SCAN+rVV10 single point of a slab in our DFT code, 3 runs (72 to 216 atoms): 56 to 716 s each on 16 vCPUs (AMD EPYC)."]}